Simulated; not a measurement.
{"reaction": "PtF6 + In(CH3)3 → Pt(CH3)F5 + In(CH3)2F", "what": "Exchange of ligands in the gas: F on Pt changes places with CH3 on the In of In(CH3)3.", "about": "One reaction of two uncharged molecules in the gas. The first is a precursor for atomic layer or chemical vapour deposition, a fragment of one or the product of its earlier exchanges, and the other a co-reactant, etchant, by-product or radical that it may meet. Such reactions run where doses overlap, and are only analogues of those on a surface. The reaction was listed by rule, so the same pair may react faster in another way, and its molecules may never have been made. Each is taken as a monomer, though some, such as BH3 and many of Al's, dimerise. Formulas show which atoms are joined, and no multiple bonds.", "method": {"program": "PySCF 2.15.1, in Gaussian basis sets with density fitting. Elements beyond Kr have scalar-relativistic core potentials, and lighter ones no relativity.", "search": "The learned potential OrbMol-v2 searched each molecule's shapes, conformers and spins. It sought the path from random guesses with the bonds half made, and by drawing the free molecules together, and followed each saddle down on both sides. Isomers of one complex are taken to interconvert freely.", "structures": "The lowest few forms of each molecule and the lowest path's saddles were relaxed in ωB97X-D3(BJ), in def2-TZVP with def2-SVP on C and H. So were that path's intermediates, and the reactants' complex and the deepest one where the potential binds them by over 34 kJ/mol, in one whole spin. That functional also gave the harmonic vibrations (by finite differences), the dipoles, the Mayer bond orders and the Hirshfeld charges, whose free atoms are spherical, spin-restricted Hartree–Fock ones.", "energies": "Single points on those structures in def2-TZVPD, with no counterpoise correction. ωB97M-V is the main method, and each molecule has the spin that is lowest in it. Open shells are unrestricted, and so is a singlet saddle, pair's complex or molecule with a partly filled d shell, where ωB97X-D3(BJ) finds that lower. Those states were tested for stability only in that functional, from which the others start. The d⁰ molecules of Cr, Ru and Os were tested too, unless a doubt says otherwise, but are taken as open shells only where all four functionals prefer that by 8 kJ/mol or more, since exact exchange favours it. Other singlet molecules are restricted and untested. r²SCAN has no exact exchange, and usually puts barriers too low. Spin–orbit coupling is left out, but for the levels of free O, OH and halogen atoms, which are from separate first-order PBE0 runs in our DFT code.", "CCSD(T)": "On restricted Hartree–Fock orbitals with a frozen core, in def2-TZVPP, plus MP2's change on going to def2-QZVPP. It isn't extrapolated to a complete basis. Transition metals' outer s and p shells, and the d shells of Ga to Br and In to I, are correlated in these valence bases with no counterpoise correction, which overbinds their saddles and complexes (by up to 26 kJ/mol, or 39%, in a few tests in MP2).", "thermal_terms": "Ideal gases at 1 bar, of rigid rotors with unscaled harmonic vibrations, each in one conformer. The entropy of modes under about 100 cm⁻¹ is damped by Grimme's formula. All the methods share these terms.", "rates": "Transition-state theory from the free reactants over each saddle, with Eckart's tunnelling. That is in series with their meeting, as hard spheres 5 Å across, and with the products' parting, by detailed balance with such a meeting (or for a single product, with its falling apart at kT/h). They're forward rates, in the limit of high pressure, with any complex in a steady state. An error of 10 kJ/mol changes one eightfold at 300 °C. The shared entropies' error can be tenfold too, and isn't in the spread."}, "known_errors": ["Against measurements on small molecules, ωB97M-V missed three of our five marks. Its reaction enthalpies are off by 7 kJ/mol on average (8%) in 27 cases with no transition metal, which passed, and by 20 (24%) in 14 with one, which missed. Its 16 rates of abstraction are off threefold on average, which passed. Its 12 other rates are off twentyfold, and their changes between like cases by 106%, which missed. The worst are its only two of transition metals: Ti(NMe2)4 with NH3 is ten million times too slow, for no known reason, and Fe(CO)4 with H2, which changes spin, 20,000 times too fast. Its 20 activation energies are off by 7 kJ/mol (42%), which missed. In that order CCSD(T), which lacks that Ti case, is off by 6%, 16%, elevenfold, eightfold and 21%. Four more cases have no calculated rate. Nearly all the rates are of silanes and germanes, and none is of Mo, W, Ru, Rh or Ir, nor of an exchange between centres, a silylation, an addition to an oxo or a transfer of O.", "In 47 random cases with a rate, most of them small, a separate search from other random starts gave one over ten times higher in 1 (2%), by 300,000 times, and over ten times lower in 2.", "DFT refines only the potential's lowest saddle for a stage, unless that fails. "], "caution": "Some of these results are doubtful; see the notes after them.", "molecules": {"PtF6": {"spin": "triplet", "other_spins_over_it_kJ_mol": {"singlet, as one determinant that mixes spins (⟨S²⟩ is 1.00 in ωB97M-V), so the pure spin's gap can be twice this": {"ωB97M-V": 18.5, "PW6B95-D3(BJ)": 15.6, "PBE0-D3(BJ)": 16.4, "r²SCAN-D4": 15.9}}, "reacting_bonds": ["Pt–F 1.82 Å, order 0.93"], "charges_e": ["Pt +1.05"], "dipole_D": 0.0, "symmetry_number": 24}, "In(CH3)3": {"spin": "singlet", "reacting_bonds": ["In–C 2.15 Å, order 1.03"], "charges_e": ["In +0.60"], "dipole_D": 0.01, "symmetry_number": 6}, "Pt(CH3)F5": {"spin": "triplet", "reacting_bonds": ["Pt–C 2.07 Å, order 0.87"], "charges_e": ["Pt +0.90"], "dipole_D": 4.51, "symmetry_number": 1}, "In(CH3)2F": {"spin": "singlet", "reacting_bonds": ["In–F 1.98 Å, order 0.78"], "charges_e": ["In +0.68"], "dipole_D": 3.74, "symmetry_number": 2}}, "reaction_enthalpy_at_298_K_kJ_mol": {"ωB97M-V": -232.6, "PW6B95-D3(BJ)": -227.5, "PBE0-D3(BJ)": -214.6, "r²SCAN-D4": -197.3, "CCSD(T)": -220.3, "range": "35.3 kJ/mol, 16% of their mean size", "signs": "agree"}, "of_which_zero_point_kJ_mol": 1.6, "reaction_entropy_at_298_K_J_mol_K": 31.8, "ωB97M-V_reaction_free_energy_at_1_bar_kJ_mol": {"100 °C": -244.4, "200 °C": -247.5, "300 °C": -250.5, "400 °C": -253.6}, "paths": [{"whole_spin": "triplet", "tries": 192, "path": "The lowest found. A lower one may exist.", "stages": [{"no_saddle_in_DFT": "The potential has one between the reactants' complex and an intermediate. DFT converged no saddle from it.", "electronic_energy_of_the_potentials_saddle_over_the_free_reactants_kJ_mol": {"ωB97M-V": -337.3, "PW6B95-D3(BJ)": -316.0, "PBE0-D3(BJ)": -296.1, "r²SCAN-D4": -277.5, "range": "59.8 kJ/mol, 19% of their mean size", "signs": "agree"}}, {"saddle_between": "an intermediate that of the reacting bonds has only the old Pt–F and the new In–F and the products' complex, by descents on the potential, whose saddle is like this one", "imaginary_mode_cm-1": "197i", "enthalpy_over_the_free_reactants_at_298_K_kJ_mol": {"ωB97M-V": -378.1, "PW6B95-D3(BJ)": -346.4, "PBE0-D3(BJ)": -302.8, "r²SCAN-D4": -269.6, "range": "108.5 kJ/mol, 33% of their mean size", "signs": "agree"}, "of_which_zero_point_kJ_mol": -10.2, "entropy_at_298_K_J_mol_K": -142.5, "parting": ["Pt–F 2.34 Å, order 0.19", "In–C 4.63 Å, order 0.00"], "forming": ["Pt–C 2.93 Å, order 0.27", "In–F 2.04 Å, order 0.58"], "other_bonds_between_the_two": ["F–In 2.11 Å, order 0.45", "F–In 2.11 Å, order 0.45"], "charge_on_the_first_reactants_atoms_e": -0.81, "spin_on_them": 0.21, "structure_Å": "Pt 0.00 0.00 0.00; F 1.68 0.56 0.63; F -0.33 1.76 -0.57; F -0.86 0.40 1.63; F -1.76 -0.60 -0.86; F 0.76 -0.44 -1.85; F 0.05 -2.33 -0.25; In -0.70 -1.93 -2.11; C -1.48 0.02 -3.79; H -0.77 -0.18 -4.59; H -2.52 -0.30 -3.92; H -1.26 0.81 -3.07; C -1.15 -3.42 -3.53; H -0.55 -3.25 -4.43; H -2.22 -3.36 -3.78; H -0.92 -4.40 -3.10; C 0.96 -1.66 2.21; H 1.14 -0.76 2.78; H 0.03 -2.21 2.36; H 1.78 -2.15 1.68"}], "lowest_complexes_found": [{"what": "the products' complex", "enthalpy_over_the_free_reactants_at_298_K_kJ_mol": {"ωB97M-V": -586.7, "PW6B95-D3(BJ)": -547.3, "PBE0-D3(BJ)": -508.5, "r²SCAN-D4": -468.8, "range": "117.9 kJ/mol, 22% of their mean size", "signs": "agree"}, "entropy_at_298_K_J_mol_K": -113.6, "parting": ["Pt–F 4.61 Å, order 0.00", "In–C 4.30 Å, order 0.00"], "forming": ["Pt–C 1.99 Å, order 0.99", "In–F 1.94 Å, order 0.89"], "other_bonds_between_the_two": ["F–In 2.13 Å, order 0.42", "F–In 2.12 Å, order 0.42", "F–In 2.00 Å, order 0.70"], "charge_on_the_first_reactants_atoms_e": -1.08, "spin_on_them": 0.2}, {"what": "the reactants' complex", "enthalpy_over_the_free_reactants_at_298_K_kJ_mol": {"ωB97M-V": -433.7, "PW6B95-D3(BJ)": -399.1, "PBE0-D3(BJ)": -360.9, "r²SCAN-D4": -323.1, "range": "110.6 kJ/mol, 29% of their mean size", "signs": "agree"}, "entropy_at_298_K_J_mol_K": -136.6, "parting": ["Pt–F 2.06 Å, order 0.37", "In–C 2.57 Å, order 0.42"], "forming": ["Pt–C 4.37 Å, order 0.00", "In–F 2.12 Å, order 0.45"], "other_bonds_between_the_two": ["F–In 2.14 Å, order 0.43", "F–In 2.14 Å, order 0.43"], "charge_on_the_first_reactants_atoms_e": -0.87, "spin_on_them": 0.05}]}], "rates": {"°C": [100, 200, 300, 400], "log10_rate_constant_cm3_per_molecule_and_s": {"ωB97M-V": [-9.7, -9.6, -9.6, -9.5], "PW6B95-D3(BJ)": [-9.7, -9.6, -9.6, -9.5], "PBE0-D3(BJ)": [-9.7, -9.6, -9.6, -9.5], "r²SCAN-D4": [-9.7, -9.6, -9.6, -9.5], "range": [0.0, 0.0, 0.0, 0.0]}, "ωB97M-V_log10_chance_per_collision": [0.0, 0.0, 0.0, 0.0], "ωB97M-V_limited_at_300_°C_by": "the reactants' meeting, so this is only a ceiling, and the need to line up can make the real rate far lower", "ωB97M-V_tunnelling_factor_at_the_highest_saddle": [1.0, 1.0, 1.0, 1.0]}, "doubts": ["An open 5d shell has strong spin–orbit coupling, which is left out, and can move these energies by tens of kJ/mol.", "Some of these results are doubtful; see the notes after them."], "notes_on_the_results": {"caution": ["No singlet minimum was found for Pt(CH3)F5. In ωB97X-D3(BJ) every such start rearranged, the best to a form at least 184 kJ/mol lower, in which a new C–F bond has formed and a ligand has left the Pt. So the values below are for a high-lying triplet, and not for what the pair would really form."], "doubts": ["CCSD(T) is unsure for Pt(CH3)F5, whose T1 diagnostic is 0.070.", "In ωB97X-D3(BJ) Pt(CH3)F5 has a singlet form at least 184 kJ/mol lower, in which a new C–F bond has formed and a ligand has left the Pt, so it may not last.", "A stage of the triplet path has no saddle in DFT, and its rate takes that stage to be no bottleneck.", "Its highest saddle lies below the free reactants in electronic energy, where transition-state theory overstates the rate. No barrier was sought on the way into the complex before it.", "At 100 °C and 1 bar a complex's free energy in ωB97M-V is 299 kJ/mol under both the free reactants' and the products'. So once collisions have cooled it the pair can be held there, and the products may come far more slowly than this rate, which counts only free reactants."]}, "run_times": ["search over shapes, conformers and spins, with the learned potential OrbMol-v2, 4 runs (7 to 13 atoms): 15 to 55 s each on 4 vCPUs (AMD EPYC, Intel Xeon).", "ωB97X-D3(BJ) relaxations and vibrations, and single points in four functionals, in PySCF (7 atoms): 4,288 s on 16 vCPUs (AMD EPYC).", "ωB97X-D3(BJ) relaxations and vibrations, and single points in four functionals, in PySCF, 2 runs (10 to 13 atoms): 242 to 356 s each on 4 vCPUs (AMD EPYC, Intel Xeon).", "ωB97X-D3(BJ) relaxations and vibrations, and single points in four functionals, in PySCF (10 atoms): 2,909 s on 8 vCPUs (Intel Xeon).", "search for a reaction's path, with the learned potential OrbMol-v2, 2 runs (20 atoms): 611 to 1,026 s each on 16 vCPUs (AMD EPYC, Intel Xeon).", "ωB97X-D3(BJ) saddle search and vibrations, and single points in four functionals, in PySCF, 2 runs (20 atoms): 4,622 to 19,700 s each on 16 vCPUs (AMD EPYC).", "ωB97X-D3(BJ) relaxation of a complex, its vibrations, and single points in four functionals, in PySCF, 3 runs (20 atoms): 2,836 to 6,212 s each on 16 vCPUs (AMD EPYC, Intel Xeon).", "CCSD(T) in a triple-zeta basis, and MP2 in that and a quadruple-zeta one, in PySCF (7 atoms): 3,444 s on 16 vCPUs (AMD EPYC).", "CCSD(T) in a triple-zeta basis, and MP2 in that and a quadruple-zeta one, in PySCF, 2 runs (10 to 13 atoms): 203 to 517 s each on 8 vCPUs (AMD EPYC).", "CCSD(T) in a triple-zeta basis, and MP2 in that and a quadruple-zeta one, in PySCF (10 atoms): 12,559 s on 32 vCPUs (AMD EPYC)."]}